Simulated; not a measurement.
{"formula": "Hf5AuSb3", "space_group": "P6_3/mcm", "property": "Bader charges", "method": {"name": "r²SCAN, with Bader's analysis of the density", "program": "our DFT code", "known_error": "In our tests on over 100 crystals, our DFT code's and VASP's mean charges of an element differed by 0.01 e in the median, and by about 0.3 e at most, in perchlorates, where our DFT code's match a calculation with all the electrons."}, "notes": ["Sites are numbered by element in the order of the structure's list, and are given only where an element's atoms differ by 0.05 e or more.", "A Bader charge is not an oxidation state: in a salt it's usually smaller, and in an alloy it also counts how the atoms share the space.", "Our own script averages the atoms' charges, and gives any maximum of the density on a bond between two like atoms of a non-metal or metalloid to those atoms.", "Electrons between the atoms, as in an electride, count as an atom's unless the density has a maximum there.", "The values leave out spin–orbit coupling."], "structure": {"cell": {"a": 8.646, "c": 5.798}, "sites": [["Hf", "4d", "1/3", "2/3", 0], ["Hf", "6g", 0.277, 0, 0.25], ["Au", "2b", 0, 0, 0], ["Sb", "6g", 0.6167, 0, 0.25]], "relaxed_in": "r²SCAN", "starting_structure": "a guess, made by putting other elements into another crystal's structure, and relaxing or resizing it with learned potentials"}, "values": {"mean_charges_e": {"Hf": 1.2, "Au": -1.47, "Sb": -1.52}, "charges_of_unlike_sites_e": {"Hf1": 0.89, "Hf2": 1.41}, "mean_basin_volumes_Å3": {"Hf": 16.1, "Au": 23.0, "Sb": 28.1}}, "ground_state": {"method": "r²SCAN", "program": "our DFT code", "energy_above_hull_meV_per_atom": 0, "magnetic_order": "none"}, "run_times": {"this_property": ["Our DFT code, r²SCAN single point with Bader charges (18 atoms, 324 k-points): 45 s on 16 vCPUs (Intel Xeon)."]}}